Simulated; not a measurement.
{"formula": "GeSb4S7", "space_group": "P2_1/m", "property": "band gap", "method": {"name": "HSE06, without phonons or spin–orbit coupling, but for the values that name the coupling", "program": "dft", "known_error": "In our tests on 150 semiconductors to which it gave 1 to 4 eV, HSE06 missed the measured gap by 0.3 eV on average, and was up to about 1 eV too narrow in ionic ones."}, "notes": ["HSE06's band edges were sought on its k-mesh, at points where the ground state's bands lie at or near their edges, and where its own levels pointed to a narrower gap. So a place that symmetry doesn't fix is usually taken from those bands, and is only rough.", "The change that spin–orbit coupling makes to the gap is from HSE06 made self-consistent with it.", "Coordinates of k are in the reciprocal axes of the conventional cell."], "caution": "The crystal's structure or ground state is in some doubt; see the notes after the results.", "structure": {"cell": {"a": 11.343, "b": 3.814, "c": 13.97, "beta": 104.97}, "sites": [["Ge", "2e", 0.1377, 0.25, 0.2924], ["Sb", "2e", 0.4245, 0.25, 0.8759], ["Sb", "2e", 0.555, 0.25, 0.613], ["Sb", "2e", 0.8378, 0.25, 0.0272], ["Sb", "2e", 0.8479, 0.25, 0.4515], ["S", "2e", 0.0099, 0.25, 0.6088], ["S", "2e", 0.026, 0.25, 0.8923], ["S", "2e", 0.261, 0.25, 0.4617], ["S", "2e", 0.3926, 0.25, 0.0434], ["S", "2e", 0.5409, 0.25, 0.3172], ["S", "2e", 0.7386, 0.25, 0.7524], ["S", "2e", 0.7467, 0.25, 0.1744]], "relaxed_in": "r²SCAN+rVV10", "starting_structure": "a guess, made by putting other elements into another crystal's structure, and relaxing or resizing it with learned potentials"}, "values": {"band_gap_eV": 1.63, "gap_type": "indirect", "valence_top_at": "Γ", "conduction_bottom_at": "zone-boundary point k = (0.5, 0, 0)", "least_direct_gap_eV": 1.75, "least_direct_gap_at": "near k = (0.38, 0, 0.09)", "band_gap_with_spin_orbit_eV": 1.59, "least_direct_gap_with_spin_orbit_eV": 1.71}, "ground_state": {"method": "r²SCAN+rVV10", "program": "dft", "energy_above_hull_meV_per_atom": 25, "band_gap_eV": 1.24, "band_gap_with_spin_orbit_eV": 1.21, "magnetic_order": "none"}, "notes_on_the_results": {"notes": ["At their nearest, the two edges' k-points lie 0.29 Å⁻¹ apart.", "The remaining notes are on the crystal's structure and ground state.", "Learned potentials relaxed some other structures of this formula and put them higher, and DFT didn't calculate them, so one may still be lower."]}, "run_times": {"this_property": ["HSE06 single point with band energies (24 atoms, 30 k-points, bands at 4 k-points): 39 s on 32 vCPUs (AMD EPYC).", "HSE06 single point with band energies (24 atoms, 15 k-points, bands at 2 k-points): 32 s on 16 vCPUs (AMD EPYC).", "HSE06+SOC single point with band energies (24 atoms, 15 k-points, bands at 2 k-points): 9.2 min on 8 vCPUs (AMD EPYC).", "Together these used 1.7 vCPU-hours."]}}